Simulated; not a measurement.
{"property": "ideal tensile strength", "host": "RuO2", "host_structure": "rutile-type", "load": "tension along [0 0 1]", "series": ["Ideal strengths of rutile-type RuO2", "The ideal strength of rutile-type crystals in tension along [0 0 1]"], "definition": "The crystal is stretched along [0 0 1], which is z, with its atoms and the other five stresses relaxed. The x axis is along [1 0 0]. The ideal strength is the first peak of the true stress against the engineering strain, along a path that keeps the cell's periodicity and the symmetry that the load leaves. It is an upper bound for a crystal with no defects, and real ones usually fail far below it.", "method": "r²SCAN, PBEsol and RPBE each relaxed the crystal and followed its own path, in VASP 6.6.1 (a patched build), in a cell of 6 atoms with 1,458 k-points and Methfessel–Paxton smearing of 0.2 eV. All values are from plane waves to 600 eV and the PAW datasets Ru_sv_GW and O_GW_new. Stresses were corrected for the basis's Pulay stress. An optimiser of ours relaxed whatever the load's symmetry leaves free, until what was left should change the stress by about 1% or 0.02 GPa, though a point, even the peak, can be some 6% high where the crystal is about to give way. The highest point was then nudged, within that symmetry, and relaxed again more tightly. A fall of under 2% or 0.12 GPa isn't counted as a peak. The peak is the highest calculated point, so its strain can be off by half a step, and its stress can be about 2% low. The runs had no spin, and at the highest stress a start from parallel moments found no lower state. r²SCAN's path was tested near its highest stress, and further back if it was unstable there. The test took the phonons by finite displacements (Phonopy), at the 4 wavevectors of a supercell of 24 atoms with 216 k-points, and long waves in every direction from the elastic constants under that stress. It misses instabilities at other wavevectors, and any that has healed by that strain. Wavevectors are in the conventional cell's reciprocal vectors. A long wave's stiffness isn't given where a phonon at Γ is imaginary. There is no spin–orbit coupling, zero-point motion or temperature.", "known_errors": "On the cases calculated so far, the main method missed its check against published measurements, most of them taken from abstracts or at second hand: the limit in tension should be at least the strength of the best whiskers, nanowires and sheets, and was 2.4 times that at the median of 31 axes. But it was over 10% below in 5, mostly fcc metals along [1 1 0], whose measurements are themselves doubtful. Over all, the order was right in 84% of the pairs whose measurements differ by over 30%. In a sample of cases, a finer k-mesh with less smearing moved most peaks by under 1%, but several metals' by up to 7%. Where a curve pauses, the mesh can also decide whether that pause counts as the first peak, and so change the value severalfold. Single points in a second code, our DFT code, on the same structures gave most peak stresses within 2%, and all over 1 GPa within 6%. A metal's first slope is less certain than its peak. ", "doubts": ["Some of these results are doubtful; see the notes after them."], "peak_stress_GPa": {"r2SCAN": 58.2, "PBEsol": 58.5, "RPBE": 45.8}, "agreement": "The methods span 12.7 GPa, or 23% of their mean size.", "strain_at_the_peak_percent": {"r2SCAN": 21.2, "PBEsol": 20.0, "RPBE": 18.9}, "how_the_path_ends": {"r2SCAN, PBEsol and RPBE": "The stress passes through a smooth peak."}, "earlier_instability": "In r²SCAN the path becomes unstable at about 13.3% strain and 49.0 GPa, which is 84% of its highest stress, by a soft phonon at Γ. Beyond that the crystal would leave this path. It may fail there, or turn into a less symmetric form that carries more, which wasn't followed.", "peak_stress_over_modulus_under_this_load_r2SCAN": 0.133, "unstrained_crystal": {"space_group": "P4_2/mnm (136)", "conventional_cell_to_which_the_indices_refer": {"r2SCAN": {"a_ang": 4.479, "c_ang": 3.108}, "PBEsol": {"a_ang": 4.466, "c_ang": 3.093}, "RPBE": {"a_ang": 4.561, "c_ang": 3.134}}, "modulus_under_this_load_from_the_elastic_constants_r2SCAN_GPa": 438, "the_same_from_a_parabola_through_the_path's_first_three_points_r2SCAN_GPa": 439, "structure_r2SCAN": {"cell_ang": [[4.479, 0.0, 0.0], [0.0, 4.479, 0.0], [0.0, 0.0, 3.108]], "atoms_ang": ["Ru 0.000 0.000 0.000", "Ru 2.240 2.240 1.554", "O 1.368 1.368 0.000", "O 3.112 3.112 0.000", "O 0.872 3.607 1.554", "O 3.607 0.872 1.554"]}}, "path_r2SCAN": {"columns": ["strain_percent", "stress_GPa", "energy_meV_per_atom", "volume_change_percent", "strain_along_x_percent", "strain_along_y_percent", "the_Ru–O_bond_that_stretches_most_ang"], "rows": ["0.0 | 0.05 | 0.0 | 0.0 | 0.0 | 0.0 | 1.984", "1.0 | 4.45 | 1.4 | 0.3 | -0.3 | -0.3 | 1.99", "2.5 | 11.1 | 8.9 | 0.8 | -0.8 | -0.8 | 2.001", "5.0 | 21.9 | 35.1 | 1.8 | -1.5 | -1.5 | 2.023", "7.5 | 31.8 | 77.1 | 3.0 | -2.1 | -2.1 | 2.047", "10.0 | 40.4 | 132.9 | 4.3 | -2.6 | -2.6 | 2.075", "12.5 | 47.3 | 200.1 | 5.6 | -3.1 | -3.1 | 2.104", "15.0 | 52.6 | 276.1 | 7.0 | -3.5 | -3.5 | 2.133", "17.5 | 56.0 | 358.0 | 8.8 | -3.8 | -3.8 | 2.168", "20.0 | 57.7 | 443.3 | 10.5 | -4.1 | -4.1 | 2.202", "21.2 | 58.2 | 486.1 | 11.3 | -4.2 | -4.2 | 2.219", "22.5 | 57.7 | 529.6 | 12.3 | -4.3 | -4.3 | 2.237", "23.8 | 55.7 | 571.5 | 13.0 | -4.4 | -4.4 | 2.255", "25.0 | 52.7 | 611.5 | 13.8 | -4.6 | -4.6 | 2.275"]}, "tests_of_stability_r2SCAN": {"columns": ["strain_percent", "lowest_phonon", "stiffness_of_the_softest_long_wave_GPa"], "rows": ["10.0 | 1.31 THz at q = (0.5, 0.5, 0) | 19.6", "12.5 | 1.15 THz at q = (0.5, 0.5, 0) | 19.1", "15.0 | 2.91i THz at Γ | –", "17.5 | 4.64i THz at Γ | –"]}, "path_PBEsol_strain_percent_and_stress_GPa": "0.0 0.0; 1.0 4.33; 2.5 10.9; 5.0 21.9; 7.5 32.1; 10.0 41.0; 12.5 48.3; 15.0 53.8; 17.5 57.2; 20.0 58.5; 21.2 57.9; 22.5 56.0", "path_RPBE_strain_percent_and_stress_GPa": "0.0 0.01; 1.0 3.81; 2.5 9.53; 5.0 18.7; 7.5 27.0; 10.0 33.9; 12.5 39.4; 15.0 43.2; 17.5 45.2; 18.9 45.8; 20.0 45.5; 21.2 44.0; 22.5 41.5", "at_the_highest_stress_r2SCAN": {"space_group": "P4_2/mnm (136)", "stresses_xx_yy_zz_yz_xz_xy_GPa_tension_positive": [0.02, 0.02, 58.2, 0.0, 0.0, 0.0], "bonds_in_the_cell_with_their_lengths_unstrained_and_here_ang": ["8 Ru–O: 1.98 to 2.22", "4 Ru–O: 1.93 to 1.86"], "structure": {"cell_ang": [[4.292, 0.0, 0.0], [0.0, 4.292, 0.0], [0.0, 0.0, 3.768]], "atoms_ang": ["Ru 0.000 0.000 0.000", "Ru 2.146 2.146 1.884", "O 1.317 1.317 0.000", "O 2.975 2.975 0.000", "O 0.829 3.463 1.884", "O 3.463 0.829 1.884"]}}, "notes_on_the_results": {"doubts": ["That order isn't included."]}, "run_times": ["r²SCAN relaxation of the crystal, in VASP (6 atoms): 337 s on 32 vCPUs (AMD EPYC).", "r²SCAN relaxations along the path, in VASP (6 atoms): 602 s on 32 vCPUs (AMD EPYC).", "r²SCAN single point at the peak, and a trial of moments, in VASP (6 atoms): 121 s on 32 vCPUs (AMD EPYC).", "r²SCAN phonons and stiffness of the unstrained crystal, in VASP (24 atoms): 2,859 s on 32 vCPUs (AMD EPYC).", "r²SCAN phonons and stiffness of the strained crystal, in VASP, 4 runs (24 atoms): 2,091 to 3,910 s each on 32 vCPUs (AMD EPYC, Intel Xeon).", "PBEsol relaxation of the crystal, in VASP (6 atoms): 79 s on 32 vCPUs (AMD EPYC).", "PBEsol relaxations along the path, in VASP (6 atoms): 319 s on 32 vCPUs (AMD EPYC).", "RPBE relaxation of the crystal, in VASP (6 atoms): 84 s on 32 vCPUs (AMD EPYC).", "RPBE relaxations along the path, in VASP (6 atoms): 457 s on 32 vCPUs (Intel Xeon)."]}